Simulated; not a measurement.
{"formula": "CaY2Ag6", "space_group": "P6/mmm", "property": "plasma frequency and Fermi velocity", "method": {"name": "r²SCAN", "program": "The DFT code and BoltzTraP2 26.3.1", "known_error": "In our tests on 28 metals, its plasma frequencies missed the measured ones by 13% in the median and were mostly too high, most of all in the magnets Fe and FeSn, at 1.7 and 2.6 times the measured."}, "notes": ["BoltzTraP2 interpolated the bands from 1512 irreducible k-points. The sums over the Fermi surface are at 300 K, without spin–orbit coupling. The plasma frequency is Drude's, unscreened. All electrons are taken to have one mean free path λ, which isn't calculated. Correlations that make electrons heavier are left out."], "structure": {"cell": {"a": 8.163, "c": 3.494}, "sites": [["Ca", "1a", 0, 0, 0], ["Y", "2c", "1/3", "2/3", 0], ["Ag", "6k", 0.3344, 0, 0.5]], "relaxed_in": "r²SCAN", "starting_structure": "a guess, made by putting other elements into a known structure and scaling its cell"}, "values": {"plasma_frequency_eV": 4.44, "rms_fermi_velocity_1e5_m_per_s": 5.53, "resistivity_times_mean_free_path_1e-16_ohm_m2": 14.8, "lowest_plasma_frequency_eV": 3.4, "highest_plasma_frequency_eV": 4.88, "resistivity_times_mean_free_path_along_best_axis_1e-16_ohm_m2": 12.9, "resistivity_times_mean_free_path_along_worst_axis_1e-16_ohm_m2": 21.1}, "ground_state": {"method": "r²SCAN", "program": "dft", "energy_above_hull_meV_per_atom": 56, "magnetic_order": "none"}, "notes_on_the_results": {"notes": ["The plasma frequency is 4.88 eV in the ab plane and 3.40 along c, with a root mean square of 4.44. On their own k-mesh, these sums have 0.55 states per eV and atom at the Fermi level.", "The resistivity times λ is 12.9 × 10⁻¹⁶ Ω m² in the ab plane and 21.1 along c, with a harmonic mean of 14.8."]}, "run_times": {"this_property": ["r²SCAN single point with band energies, 2 runs (9 atoms, 275 k-points): 13 s (bands at 49 k-points) and 18 s (bands at 100 k-points) on 4 vCPUs (AMD EPYC).", "r²SCAN single point with band energies, 8 runs (9 atoms, 275 k-points): from 12 s (bands at 266 k-points) to 20 s (bands at 756 k-points) on 16 vCPUs (AMD EPYC), summing to 2.1 min.", "BoltzTraP2, band interpolation and Boltzmann transport, 5 runs (9 atoms): from 5 s (6 bands, 49 irreducible k-points) to 24 s (7 bands, 1,512 irreducible k-points) on 4 vCPUs (Intel Xeon), summing to 59 s.", "Together these used 39 vCPU-minutes."]}}